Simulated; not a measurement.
{"material": "P6₃/mmc Ru(0001) on P4/mmm K₂PdCl₄(001)", "family": "metals on semiconductors and insulators", "design": {"substrate": "K2PdCl4", "film": "Ru", "fit": 1}, "method": "One abrupt interface between two stoichiometric slabs in vacuum, at 0 K, with the film strained to the substrate. Indices are on the axes of each space group's standard setting. Each crystal was relaxed beforehand in r²SCAN+rVV10 in VASP. The learned potential PET-MAD ranked its faces and endings, and with D3 chose the arrangement, and but for magnetic metals and some other magnets set the film's thinning and inner displacements and each slab's far face, which DFT holds as they are. r²SCAN+rVV10 in our DFT code (PAW, 480 eV, dipole correction) relaxed up to 6 Å on each side of the interface, and the same atoms of each slab alone, for up to three pairs of endings. The values are those of the pair with the highest work of separation less the cost of its two cuts, which is the potential's less what the bare slabs gain in DFT. Band edges are those of the unstrained bulk crystals in HSE06, plus any spin–orbit shift from r²SCAN in VASP, lined up by the atoms' potentials in each slab's middle, and followed to the interface along any field there.", "check_against_measurements": {"summary": "The barriers were compared with published measurements on 249 pairs, whatever face was measured and with a pair's two barriers related by its measured gap, and were 0.45 eV off for electrons and 0.53 for holes (root mean square), with the largest misses on wide gaps. Their differences between two substrates under one metal beat predicting none, though for electrons only narrowly without the gaps of over 5 eV, but those between two metals on one substrate didn't: they were 0.44 eV off against 0.38, though 70% of those measured at 0.2 eV or more had the right sign. The works were compared with those of 62 pairs, mostly from liquid drops on ceramics or glass and then raised by 28% (the median by which the solid metals' calculated surface energies exceed their liquids' measured surface tensions), and were 0.76 J/m² too high on average, most of all on nitrides, SiC and diamond, and their differences were worse than predicting none (1.04 against 0.54 J/m²). The dipole is unchecked. Where two metals' barriers were calculated to differ by 0.65 eV or more, the measured difference was typically a third of that, so a ranking of metals is the calculation's, and may not hold in real contacts. The 25 electron barriers that were calculated at 0.6 eV or less, with 1.5 eV or more for holes, were 0.5 eV too low on average. About a fifth of the library was added after this comparison: most of its magnets, ordered alloys and semimetals, every crystal of over 24 atoms, and those with Pr, Nd or a noble gas. Eleven electron barriers with those metals, seven of them Cr's, were then 0.77 eV off, or 0.43 without Cr on BN, which was 2.2 eV too low. Three more were stopped unfinished.", "properties": {"electron barrier": {"bar": "missed, with an error in a change of substrate of 0.63 eV, against a bar of 0.40 and 1.31 for predicting no change", "least_change_taken_as_resolved": "0.65 eV"}, "hole barrier": {"bar": "missed, with an error in a change of substrate of 0.80 eV, against a bar of 0.40 and 1.71 for predicting no change", "least_change_taken_as_resolved": "0.8 eV"}}, "failed": {"a barrier's change between two metals on one substrate": "an error of 0.44 eV, against a bar of 0.40 and 0.38 for predicting no change", "work of separation": "an error in a change of 1.04 J/m², against a bar of 0.45 and 0.54 for predicting no change"}}, "known_limit": "Against measurements of liquid metals on crystals with a gap, this method's works of separation did worse than predicting no change. They are those of ideal, clean faces, and can be many times the measured ones, above all on diamond, SiC and nitrides.", "warnings": ["Nothing tests how far the two crystals would react in time, or whether this interface could be grown. Other faces, endings or oxygen contents can give very different values."], "caution": "Some of these results are doubtful; see the notes after them.", "substrate": {"formula": "K2PdCl4", "space_group": "P4/mmm", "lattice_lengths_A": [7.004, 7.004, 4.011], "face": "(001)", "cells_in_the_ending": 1, "outer_planes_before_relaxing": "K, PdCl₄ at 2.0 Å (the cut goes through a plane of K₂, and leaves it partly filled, with K)", "on_the_relaxed_bare_face": "each element's outermost atom lies at a depth of 0.0 Å for K, 1.6 Å for Cl and 1.7 Å for Pd", "hse06_gap_eV": 3.05, "r2scan_rvv10_gap_without_spin_orbit_coupling_eV": 1.65, "spin_orbit_coupling_included": true, "bare_ionisation_energy_eV": 5.07, "bare_electron_affinity_eV": 2.02}, "film": {"formula": "Ru", "space_group": "P6_3/mmc", "lattice_lengths_A": [2.699, 2.699, 4.267], "face": "(0001)", "cells_in_the_ending": 1, "outer_planes_before_relaxing": "Ru, Ru at 2.1 Å", "note": "The lattice lengths are the unstrained crystal's, and the bare levels the strained film's.", "bare_work_function_eV": 5.06}, "fit": "15 cells of Ru(0001) on 2 of K₂PdCl₄(001), with [25-70] along [110], in 98.1 Å² and 160 atoms; the film is strained by +3.8% and −0.1% in the plane and −0.7% along its normal", "values": {"electron_barrier_eV": 1.9, "hole_barrier_eV": 1.15, "work_of_separation_J_per_m2": 0.22, "shortest_distance_across_A": 3.14, "interface_dipole_eV": 1.15}, "standard_errors": {}, "definitions": {"electron_barrier_eV": "The substrate's conduction edge less the Fermi level.", "hole_barrier_eV": "The Fermi level less the substrate's valence edge.", "work_of_separation_J_per_m2": "The energy to part the interface into two relaxed slabs, with the film still strained.", "shortest_distance_across_A": "The shortest distance between an atom of the substrate and one of the film.", "interface_dipole_eV": "How far joining raises the film's levels against the substrate's, from where a common vacuum level puts them."}, "search": ["the learned potential PET-MAD, with D3's dispersion, relaxed 32 placings, and has a work of separation of 0.29 J/m² for this one", "K₂PdCl₄ ends, before relaxing and in one cell of its face, in K, PdCl₄ at 2.0 Å (the cut goes through a plane of K₂, and leaves it partly filled, with K)", "Ru ends, before relaxing and in one cell of its face, in Ru, Ru at 2.1 Å"], "other_endings": [], "bonding": "shortest distance across 3.14 Å (Ru–K, the film's atom first); contacts within 1.17 times their covalent radii and 0.7 Å of both atoms' shortest: Ru–K 6.1 per nm² at 3.14–3.82 Å", "structure": {"cell_A": [[7.004, 7.004, 0.0], [-7.004, 7.004, 0.0], [0.0, 0.0, 46.08]], "symbols": "K Pd Cl Cl Cl Cl K K Pd Cl Cl Cl Cl K K Pd Cl Cl Cl Cl K K Pd Cl Cl Cl Cl K K Pd Cl Cl Cl Cl K K Pd Cl Cl Cl Cl K K Pd Cl Cl Cl Cl K K Pd Cl Cl Cl Cl K K Pd Cl Cl Cl Cl K K Pd Cl Cl Cl Cl K Ru Ru Ru Ru Ru Ru Ru Ru Ru Ru Ru Ru Ru Ru Ru Ru Ru Ru Ru Ru Ru Ru Ru Ru Ru Ru Ru Ru Ru Ru Ru Ru Ru Ru Ru Ru Ru Ru Ru Ru Ru Ru Ru Ru Ru Ru Ru Ru Ru Ru Ru Ru Ru Ru Ru Ru Ru Ru Ru Ru Ru Ru Ru Ru Ru Ru Ru Ru Ru Ru Ru Ru Ru Ru Ru Ru Ru Ru Ru Ru Ru Ru Ru Ru Ru Ru Ru Ru Ru Ru", "substrate_atoms": 70, "positions_from_the_learned_potential_A": [[0.01, 3.5, 6.65], [-0.0, 14.01, 8.39], [5.36, 5.36, 8.35], [-5.37, 8.64, 8.36], [1.64, 5.36, 8.36], [-1.65, 8.63, 8.34], [-0.0, 3.5, 10.42], [-3.5, 7.01, 10.32], [0.0, 0.0, 12.39], [5.37, 5.37, 12.39], [1.64, 1.64, 12.39], [1.64, 5.37, 12.39], [-1.64, 8.64, 12.39], [0.0, 3.5, 14.39], [-3.5, 7.0, 14.39], [0.0, 0.0, 16.4], [5.37, 5.37, 16.4], [1.64, 1.64, 16.4], [1.64, 5.37, 16.4], [-1.64, 8.64, 16.4], [0.0, 3.5, 18.41], [-3.5, 7.0, 18.41], [0.0, 0.0, 20.41], [5.37, 5.37, 20.41], [1.64, 1.64, 20.41], [1.64, 5.37, 20.41], [-1.64, 8.64, 20.41], [-0.0, 3.5, 22.51], [-3.51, 6.98, 22.4], [-0.0, 14.0, 24.52], [-1.64, 12.36, 24.48], [1.63, 1.65, 24.43], [1.63, 5.35, 24.42], [-1.63, 8.65, 24.38], [-3.48, 7.03, 26.02], [0.01, 10.51, 6.65], [-0.0, 7.0, 8.39], [-1.64, 5.36, 8.35], [1.64, 8.64, 8.36], [-5.36, 5.36, 8.36], [5.36, 8.63, 8.34], [-0.0, 10.51, 10.42], [3.5, 7.01, 10.32], [0.0, 7.0, 12.39], [-1.64, 5.37, 12.39], [1.64, 8.64, 12.39], [1.64, 12.37, 12.39], [5.37, 8.64, 12.39], [-0.0, 10.51, 14.39], [3.5, 7.0, 14.39], [0.0, 7.0, 16.4], [-1.64, 5.37, 16.4], [1.64, 8.64, 16.4], [1.64, 12.37, 16.4], [5.37, 8.64, 16.4], [-0.0, 10.51, 18.41], [3.5, 7.0, 18.41], [0.0, 7.0, 20.41], [-1.64, 5.37, 20.41], [1.64, 8.64, 20.41], [1.64, 12.37, 20.41], [5.37, 8.64, 20.41], [-0.01, 10.54, 22.5], [3.51, 7.0, 22.4], [0.0, 7.0, 24.44], [-1.62, 5.34, 24.45], [1.62, 8.67, 24.38], [1.62, 12.34, 24.51], [-1.62, 1.66, 24.45], [3.46, 7.05, 26.02], [0.14, 7.9, 39.43], [-1.44, 7.91, 37.39], [0.13, 7.91, 35.26], [-1.44, 7.91, 33.17], [0.13, 7.91, 31.03], [-1.45, 7.9, 29.0], [2.48, 6.5, 39.43], [0.9, 6.5, 37.39], [2.47, 6.51, 35.26], [0.89, 6.51, 33.17], [2.46, 6.5, 31.04], [0.89, 6.51, 28.99], [4.81, 5.1, 39.43], [3.23, 5.1, 37.39], [4.8, 5.11, 35.26], [3.23, 5.1, 33.17], [4.8, 5.1, 31.03], [3.22, 5.1, 29.01], [-2.19, 6.5, 39.43], [-3.77, 6.5, 37.39], [-2.2, 6.51, 35.26], [-3.78, 6.5, 33.16], [-2.2, 6.51, 31.04], [-3.79, 6.5, 29.04], [0.14, 5.1, 39.43], [-1.44, 5.1, 37.39], [0.13, 5.11, 35.26], [-1.44, 5.1, 33.17], [0.13, 5.11, 31.03], [-1.45, 5.11, 28.99], [2.48, 3.7, 39.43], [0.9, 3.7, 37.39], [2.47, 3.7, 35.26], [0.89, 3.7, 33.16], [2.46, 3.7, 31.04], [0.89, 3.71, 28.99], [-2.19, 9.31, 39.43], [-3.77, 9.31, 37.39], [-2.2, 9.31, 35.26], [-3.78, 9.31, 33.17], [-2.21, 9.31, 31.03], [-3.78, 9.31, 29.0], [-4.53, 5.1, 39.43], [0.9, 12.11, 37.39], [-4.54, 5.11, 35.26], [0.89, 12.11, 33.17], [-4.55, 5.09, 31.04], [0.89, 12.12, 28.99], [-2.19, 3.7, 39.43], [3.23, 10.71, 37.39], [-2.2, 3.7, 35.26], [3.23, 10.71, 33.17], [-2.21, 3.7, 31.03], [3.22, 10.71, 28.99], [0.14, 2.3, 39.43], [-1.44, 2.3, 37.39], [0.13, 2.3, 35.26], [-1.44, 2.31, 33.17], [0.13, 2.31, 31.03], [-1.45, 2.3, 28.99], [-4.53, 7.9, 39.43], [0.9, 0.9, 37.39], [-4.54, 7.91, 35.26], [0.89, 0.9, 33.17], [-4.55, 7.92, 31.04], [0.89, 0.9, 28.99], [2.48, 9.31, 39.43], [0.9, 9.31, 37.39], [2.47, 9.31, 35.26], [0.89, 9.31, 33.17], [2.46, 9.32, 31.04], [0.89, 9.3, 28.99], [4.81, 7.9, 39.43], [3.23, 7.91, 37.39], [4.8, 7.91, 35.26], [3.23, 7.91, 33.17], [4.8, 7.91, 31.04], [3.22, 7.92, 29.03], [0.14, 13.51, 39.43], [5.57, 6.5, 37.39], [0.13, 13.51, 35.26], [5.56, 6.5, 33.17], [0.13, 13.51, 31.03], [5.56, 6.51, 29.0], [0.14, 10.71, 39.43], [-1.44, 10.71, 37.39], [0.13, 10.71, 35.26], [-1.44, 10.71, 33.17], [0.13, 10.71, 31.03], [-1.46, 10.71, 28.99]], "relaxed_positions_A": [[0.01, 3.5, 6.65], [-0.0, 14.01, 8.39], [5.36, 5.36, 8.35], [-5.37, 8.64, 8.36], [1.64, 5.36, 8.36], [-1.65, 8.63, 8.34], [-0.0, 3.5, 10.42], [-3.5, 7.01, 10.32], [0.0, 0.0, 12.39], [5.37, 5.37, 12.39], [1.64, 1.64, 12.39], [1.64, 5.37, 12.39], [-1.64, 8.64, 12.39], [0.0, 3.5, 14.39], [-3.5, 7.0, 14.39], [0.0, 0.0, 16.4], [5.37, 5.37, 16.4], [1.64, 1.64, 16.4], [1.64, 5.37, 16.4], [-1.64, 8.64, 16.4], [0.0, 3.5, 18.41], [-3.5, 7.0, 18.41], [0.0, 0.0, 20.41], [5.37, 5.37, 20.41], [1.64, 1.64, 20.41], [1.64, 5.37, 20.41], [-1.64, 8.64, 20.41], [-0.0, 3.5, 22.48], [-3.51, 6.99, 22.38], [-0.0, 14.01, 24.49], [-1.62, 12.35, 24.49], [1.61, 1.66, 24.45], [1.61, 5.34, 24.44], [-1.61, 8.66, 24.41], [-3.49, 7.03, 25.97], [0.01, 10.51, 6.65], [-0.0, 7.0, 8.39], [-1.64, 5.36, 8.35], [1.64, 8.64, 8.36], [-5.36, 5.36, 8.36], [5.36, 8.63, 8.34], [-0.0, 10.51, 10.42], [3.5, 7.01, 10.32], [0.0, 7.0, 12.39], [-1.64, 5.37, 12.39], [1.64, 8.64, 12.39], [1.64, 12.37, 12.39], [5.37, 8.64, 12.39], [0.0, 10.51, 14.39], [3.5, 7.0, 14.39], [0.0, 7.0, 16.4], [-1.64, 5.37, 16.4], [1.64, 8.64, 16.4], [1.64, 12.37, 16.4], [5.37, 8.64, 16.4], [0.0, 10.51, 18.41], [3.5, 7.0, 18.41], [0.0, 7.0, 20.41], [-1.64, 5.37, 20.41], [1.64, 8.64, 20.41], [1.64, 12.37, 20.41], [5.37, 8.64, 20.41], [-0.01, 10.53, 22.48], [3.51, 7.0, 22.38], [-0.0, 7.0, 24.43], [-1.61, 5.34, 24.46], [1.61, 8.66, 24.4], [1.6, 12.34, 24.5], [-1.61, 1.66, 24.46], [3.47, 7.03, 25.97], [0.15, 7.91, 39.41], [-1.43, 7.91, 37.38], [0.14, 7.91, 35.25], [-1.45, 7.91, 33.13], [0.14, 7.91, 31.02], [-1.45, 7.91, 29.01], [2.49, 6.5, 39.41], [0.91, 6.5, 37.38], [2.48, 6.51, 35.25], [0.88, 6.51, 33.13], [2.46, 6.5, 31.02], [0.89, 6.51, 29.0], [4.82, 5.1, 39.41], [3.24, 5.1, 37.38], [4.81, 5.11, 35.25], [3.22, 5.1, 33.13], [4.8, 5.1, 31.02], [3.22, 5.09, 29.01], [-2.18, 6.5, 39.41], [-3.76, 6.5, 37.38], [-2.19, 6.51, 35.25], [-3.78, 6.51, 33.13], [-2.19, 6.51, 31.02], [-3.79, 6.49, 29.05], [0.15, 5.1, 39.41], [-1.43, 5.1, 37.38], [0.14, 5.11, 35.25], [-1.45, 5.1, 33.13], [0.13, 5.1, 31.02], [-1.45, 5.11, 29.0], [2.49, 3.7, 39.41], [0.91, 3.7, 37.38], [2.48, 3.7, 35.25], [0.88, 3.7, 33.13], [2.47, 3.7, 31.03], [0.89, 3.71, 29.0], [-2.18, 9.31, 39.41], [-3.76, 9.31, 37.38], [-2.19, 9.31, 35.25], [-3.78, 9.31, 33.13], [-2.2, 9.31, 31.01], [-3.78, 9.32, 29.01], [-4.52, 5.1, 39.41], [0.91, 12.11, 37.38], [-4.53, 5.11, 35.25], [0.88, 12.11, 33.13], [-4.54, 5.09, 31.03], [0.89, 12.12, 29.0], [-2.18, 3.7, 39.41], [3.24, 10.71, 37.38], [-2.19, 3.7, 35.25], [3.22, 10.71, 33.14], [-2.2, 3.7, 31.01], [3.22, 10.71, 29.0], [0.15, 2.3, 39.41], [-1.43, 2.3, 37.38], [0.14, 2.3, 35.25], [-1.45, 2.31, 33.13], [0.13, 2.31, 31.01], [-1.46, 2.29, 29.0], [-4.52, 7.91, 39.41], [0.91, 0.9, 37.38], [-4.53, 7.91, 35.25], [0.88, 0.9, 33.13], [-4.54, 7.92, 31.03], [0.89, 0.9, 29.0], [2.49, 9.31, 39.41], [0.91, 9.31, 37.38], [2.48, 9.31, 35.25], [0.88, 9.31, 33.13], [2.46, 9.32, 31.03], [0.89, 9.3, 29.0], [4.82, 7.91, 39.41], [3.24, 7.91, 37.38], [4.81, 7.91, 35.25], [3.22, 7.91, 33.13], [4.81, 7.91, 31.02], [3.21, 7.93, 29.04], [0.15, 13.51, 39.41], [5.58, 6.5, 37.38], [0.14, 13.51, 35.25], [5.56, 6.5, 33.13], [0.14, 13.51, 31.02], [5.56, 6.51, 29.01], [0.15, 10.71, 39.41], [-1.43, 10.71, 37.38], [0.14, 10.71, 35.25], [-1.45, 10.71, 33.13], [0.13, 10.71, 31.01], [-1.46, 10.71, 29.0]], "largest_force_eV_per_A": 0.016}, "notes_on_the_results": {"warnings": ["K₂PdCl₄'s bare levels, and so the dipole, are those of its partly filled plane, and may be far from a real surface's. So may the line-up, where the crystals hardly bond."]}, "run_times": ["structure search with the learned potential PET-MAD and D3 (160 atoms): 153 s on 16 vCPUs (Intel Xeon).", "r²SCAN+rVV10 potentials and edges of a bulk crystal in our DFT code (7 atoms): 6 s on 16 vCPUs (Intel Xeon).", "HSE06 band edges of a bulk crystal in our DFT code (7 atoms): 6 s on 16 vCPUs (AMD EPYC).", "r²SCAN+rVV10 relaxation of a slab in our DFT code, 3 runs (70 to 160 atoms): 60 to 717 s each on 16 vCPUs (AMD EPYC).", "r²SCAN+rVV10 single point of a slab in our DFT code (160 atoms): 477 s on 60 vCPUs (Intel Xeon).", "r²SCAN+rVV10 single point of a slab in our DFT code, 2 runs (70 to 90 atoms): 53 to 71 s each on 16 vCPUs (AMD EPYC)."]}